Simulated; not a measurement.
{"series": "Pairs of As on a site of N with a defect on a site of N in wurtzite GaN, at the charge 0", "what_changes": "the partner", "about": "These values are gathered from the members' own records, and the series may have further members that aren't given here. A pair of members is compared in the methods that have both. The methods disagree on it if two put it in opposite orders, each by more than any stated margin, and it's otherwise too close to tell if one is within that margin. Signs are counted likewise. A percentage is null where the mean size is within the margin. Agreement between methods doesn't show that they're right.", "quantities": [{"quantity": "the relaxation volume, in Å³", "methods_and_checks": ["Plane-wave PAW DFT, from supercells' stresses, with each method on its own lattice. Against measurements, and as a share of their mean size, HSE06 missed the volumes of 12 dopants in Si, Ge, GaAs and diamond by 20% on average, the pressure shifts of 16 levels in Si, Ge, GaAs and InP by 19%, and the traceless dipoles of 6 defects in Si and diamond by 26%, with every clear sign right. Most of those levels' shifts are largely the band's own. No other host was checked, and so no oxide or nitride."], "members": [{"member": "As on a site of N", "HSE06": 34.6, "DD-r²SCAN": 34.0, "r²SCAN": 34.6}, {"member": "F on a site of N", "HSE06": 22.6, "DD-r²SCAN": 22.0, "r²SCAN": 22.4}, {"member": "P on a site of N", "HSE06": 31.7, "DD-r²SCAN": 31.3, "r²SCAN": 31.7}, {"member": "a vacancy of N", "HSE06": 14.8, "DD-r²SCAN": 14.4, "r²SCAN": 14.6}], "agreement": {"margin": 0.7, "all methods": {"on_each_member's_sign": {"agree": 4, "disagree": 0}, "on_each_pair's_order": {"agree": 6, "disagree": 0}}, "DD-r²SCAN against HSE06": {"on_each_member's_sign": {"agree": 4, "disagree": 0}, "on_each_pair's_order": {"agree": 6, "disagree": 0}, "mean_difference": -0.5, "mean_absolute_difference_as_percent_of_the_mean_size": 1.9, "mean_absolute_difference_in_changes_between_members_as_percent_of_their_mean_size": 1.2}, "r²SCAN against HSE06": {"on_each_member's_sign": {"agree": 4, "disagree": 0}, "on_each_pair's_order": {"agree": 6, "disagree": 0}, "mean_difference": -0.1, "mean_absolute_difference_as_percent_of_the_mean_size": 0.4, "mean_absolute_difference_in_changes_between_members_as_percent_of_their_mean_size": 1.2}}}]}